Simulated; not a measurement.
{"property": "binding of a point defect to a dislocation", "host": "Mo", "host_structure": "bcc", "dislocation": "1/2⟨111⟩ screw dislocation", "burgers_vector": "1/2⟨111⟩, 2.71 Å long", "line": "⟨111⟩", "defect": "W in place of Mo", "series": ["Substitutes for Mo, and its vacancy, at the 1/2⟨111⟩ screw dislocation in Mo, by defect", "W in place of Mo at the dislocations of Mo, by dislocation", "Substitutional W at the 1/2⟨111⟩ screw dislocation in bcc elements, by host"], "definition": "The defect's energy in the perfect crystal less that at its best place found at the core, each over the same cell without it, so that a positive value means attraction. The defect is defined by the atoms added and removed, and may take any shape.", "cell": "A periodic cell of 693 atoms, 8.1 Å long along the line, has two straight dislocations of opposite sign. Each lies 24 Å from the nearest other, and the cell was strained to cancel its mean normal stresses across the line, which leaves shear stresses of up to 0.2 GPa. One dislocation takes the defect.", "method": "Plane-wave PAW DFT in our DFT code, at 0 K, with no vibrations or spin–orbit coupling. Every run has a cutoff of 330 eV (the middle of its fade, and below the program's default for many elements) and Gaussian smearing of 0.25 eV. PBEsol relaxed the structures, at its own lattice. The values in r²SCAN and RPBE are single points on those, scaled to each one's own volume. Each supercell's energy follows our DFT code's search for lower electronic states, magnetic ones included. The reference is a perfect supercell of 216 atoms with the same length along the line. Forces are under 0.02 eV/Å, with the atoms over 11 Å across the line from the defect held, on a 1×1×2 k-mesh that is shifted by a quarter step. Half-shifted meshes of 2×2×6 and 3×3×8 in the two cells, run from the same moments with no new search, change PBEsol's binding by +0.00 eV, which is added to each method's value. They also decide between places within 0.08 eV.", "search": "At the core the learned potential PET-MAD made 23 relaxations, from unlike sites and from random leaps. DFT relaxed 5 structures: the lowest of those and some sites picked for their strain or bonding. The perfect crystal was searched likewise, with 1 in DFT.", "known_errors": "This kind of calculation narrowly missed its check against measurements. r²SCAN gave 9 of 13 bindings within a factor of 1.5 (median error 18%), while H in Al, N in Fe, O in Ta and Ag in Al were 36 to 70% too weak. Differences between like cases had 13 of 16 signs right, but a median error of 53%, where 50% was allowed. That covers only the hosts Al, Fe, Ni, Cu, Ag, Ta and W. In a test with embedded-atom potentials, this cell bound a vacancy 0% more strongly in W and 6% more strongly in Fe than a cell over twice as wide. In 5 DFT repeats, a line at least half as long again changed the binding by 0.015 eV (3%) on average. In 11 random cases, a search twice as wide and from another seed changed none by over 0.03 eV (3%). On nine bindings in Al, Cu, Mo and W, eight of them in smaller cells, r²SCAN in VASP differed by 0.012 eV (2%) on average, and by at most 0.035 eV (9%). On 27 in Al, Nb and Ta it differed by 0.029 eV (4%) on average, and most for Fe, whose moments differed too: by 0.12 eV (14%) in Ta, and by 0.23 eV in Nb, where our DFT code found no binding. In 58 tests of r²SCAN, PBEsol and RPBE on small cells, these settings gave forces within 0.5% of those at 600 eV with the default cores.", "doubts": ["Some of these results are doubtful; see the notes after them."], "binding_energy_eV": {"PBEsol": 0.0, "r²SCAN": 0.0, "RPBE": 0.0}, "agreement": "At least one is within 0.03 eV of zero, so the sign is unsure. They span 0.00 eV.", "by_place": {"about": "PBEsol's binding at each unlike place that it relaxed, on the relaxations' mesh, plus the finer meshes' change of the best place's binding. So the other rows can be 0.1 eV off.", "columns": ["x from the core's middle (Å)", "y", "the clean site's volume (% over the crystal's)", "nearest atoms", "binding (eV)"], "rows": [[0.0, 10.4, -0.2, "14 Mo at 2.67–3.20 Å", 0.0], [-12.9, -11.8, 0.1, "14 Mo at 2.71–3.14 Å", 0.0, "between the dislocations"], [5.2, -2.9, 0.2, "14 Mo at 2.66–3.23 Å", -0.01], [0.0, -3.0, 1.6, "12 Mo at 2.64–3.18 Å", -0.05], [0.0, 1.6, 3.3, "12 Mo at 2.64–3.18 Å", -0.06]]}, "structures_in_PBEsol": {"about": "Of the main states. Atoms are given in Å from the guest, with z along the line, and at the core y normal to {110}. The crystal's nearest neighbours are 2.71 Å apart. A Löwdin charge depends on its basis, and suits only a comparison of the two places.", "clean_core": {"atoms_unlike_the_crystal's_by_common_neighbour_analysis_in_2.71_ang_of_line": {"other": 3}}, "at_the_core": {"ang_from_the_core's_middle": 10.4, "clean_site's_Voronoi_volume_percent_over_the_crystal's": -0.2, "nearest_atoms": "14 Mo at 2.67–3.20 Å", "ang_off_its_site": 0.0, "host_atoms_that_moved_over_0.3_bonds": 0, "Lowdin_charge_e": 0.13, "moment_added_to_the_cell_muB": 0.0, "atoms": ["W 0.00 0.00 0.00", "Mo 2.55 0.00 0.78", "Mo -2.55 0.00 -0.78", "Mo 0.00 0.00 -2.71", "Mo 0.00 0.00 2.71", "Mo 1.28 2.21 -0.96", "Mo -1.28 2.21 0.96", "Mo -1.27 -2.22 0.98", "Mo 1.27 -2.22 -0.98", "Mo 1.27 -2.22 1.73", "Mo -1.27 -2.21 -1.73", "Mo -1.27 2.21 -1.75", "Mo 1.27 2.21 1.75", "Mo 2.55 0.00 -1.93", "Mo -2.55 0.00 1.93"]}, "in_the_perfect_crystal": {"nearest_atoms": "14 Mo at 2.71–3.13 Å", "ang_off_its_site": 0.0, "host_atoms_that_moved_over_0.3_bonds": 0, "Lowdin_charge_e": 0.13, "moment_added_to_the_cell_muB": 0.0, "atoms": ["W 0.00 0.00 0.00", "Mo 0.00 0.00 -2.71", "Mo 0.00 0.00 2.71", "Mo -1.28 -2.22 0.90", "Mo 1.28 -2.21 -0.90", "Mo -2.56 0.00 -0.90", "Mo 2.56 0.00 0.90", "Mo -1.28 2.22 0.90", "Mo 1.28 2.22 -0.90", "Mo -1.28 -2.21 -1.81", "Mo -2.55 0.00 1.81", "Mo 1.28 -2.21 1.81", "Mo 2.55 0.00 -1.81", "Mo 1.28 2.21 1.81", "Mo -1.28 2.21 -1.81"]}}, "notes_on_the_results": {"doubts": ["The defect is hardly bound or is repelled, so the value is only that of the best place tried, 10 Å from the core's middle, and would tend to zero farther out."]}, "run_times": ["PBEsol relaxation of the host alone in the dipole's cell, with a search for lower electronic states, in our DFT code (693 atoms): 229 s on one H100.", "a search of a defect's sites and shapes, with the learned potential PET-MAD, 2 runs (216 to 693 atoms): 49 to 52 s each on 16 vCPUs (Intel Xeon).", "PBEsol relaxation of the defect in the dipole's cell, with a search for lower electronic states, in our DFT code, 5 runs (693 atoms): 205 to 219 s each on one H200.", "PBEsol single point of the host alone in the dipole's cell, on a finer mesh, in our DFT code (693 atoms): 78 s on one H200.", "PBEsol single point of the defect in the dipole's cell, on a finer mesh, in our DFT code, 3 runs (693 atoms): 84 to 88 s each on one H200.", "r²SCAN single point of the defect in the dipole's cell, with a search for lower electronic states, in our DFT code (693 atoms): 347 s on one H200.", "r²SCAN single point of the host alone in the dipole's cell, with a search for lower electronic states, in our DFT code (693 atoms): 332 s on one H200.", "RPBE single point of the defect in the dipole's cell, with a search for lower electronic states, in our DFT code (693 atoms): 192 s on one H200.", "RPBE single point of the host alone in the dipole's cell, with a search for lower electronic states, in our DFT code (693 atoms): 180 s on one H200.", "PBEsol relaxation of the host alone in the perfect supercell, with a search for lower electronic states, in our DFT code (216 atoms): 694 s on 16 vCPUs (AMD EPYC).", "PBEsol relaxation of the defect in the perfect supercell, with a search for lower electronic states, in our DFT code (216 atoms): 742 s on 16 vCPUs (AMD EPYC).", "PBEsol single point of the host alone in the perfect supercell, on a finer mesh, in our DFT code (216 atoms): 24 s on one H100.", "PBEsol single point of the defect in the perfect supercell, on a finer mesh, in our DFT code (216 atoms): 29 s on one H200.", "r²SCAN single point of the defect in the perfect supercell, with a search for lower electronic states, in our DFT code (216 atoms): 1,424 s on 16 vCPUs (AMD EPYC).", "r²SCAN single point of the host alone in the perfect supercell, with a search for lower electronic states, in our DFT code (216 atoms): 1,395 s on 16 vCPUs (AMD EPYC).", "RPBE single point of the defect in the perfect supercell, with a search for lower electronic states, in our DFT code (216 atoms): 654 s on 16 vCPUs (AMD EPYC).", "RPBE single point of the host alone in the perfect supercell, with a search for lower electronic states, in our DFT code (216 atoms): 748 s on 16 vCPUs (AMD EPYC)."]}